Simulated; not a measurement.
{"material": "I-42d CuGaS₂(110) on F-43m AlP(110)", "family": "junctions of semiconductors and insulators", "design": {"substrate": "AlP", "film": "CuGaS2", "fit": 1}, "method": "One abrupt interface between two stoichiometric slabs in vacuum, at 0 K, with the film strained to the substrate. Indices are on the axes of each space group's standard setting. Each crystal was relaxed beforehand in r²SCAN+rVV10 in VASP. The learned potential PET-MAD ranked its faces and endings, and with D3 chose the arrangement, and but for magnetic metals and some other magnets set the film's thinning and inner displacements and each slab's far face, which DFT holds as they are. r²SCAN+rVV10 in our DFT code (PAW, 480 eV, dipole correction) relaxed up to 6 Å on each side of the interface, and the same atoms of each slab alone, for up to three pairs of endings. The values are those of the pair with the highest work of separation less the cost of its two cuts, which is the potential's less what the bare slabs gain in DFT. Band edges are those of the unstrained bulk crystals in HSE06, plus any spin–orbit shift from r²SCAN in VASP, lined up by the atoms' potentials in each slab's middle, and followed to the interface along any field there.", "check_against_measurements": {"summary": "The valence offsets were compared with published measurements on 103 pairs, whatever face was measured, and the conduction offsets on 40, many of them derived from measured gaps. They were 0.91 and 0.93 eV off (root mean square). Half of the valence offsets were within 0.38 eV, but 19 missed by over 1 eV, and the worst by 3.9 eV. Sorted afterwards, those with a face that is said to be made neutral by a partly filled plane, or with a warning of a field, did no better than predicting no change, and those with a gap of over 6 eV were about 1.2 eV off. The work and the dipole are unchecked. About a fifth of the library was added after this comparison: most of its magnets, ordered alloys and semimetals, every crystal of over 24 atoms, and those with Pr, Nd or a noble gas.", "properties": {"valence offset": {"bar": "missed, with a mean error in a change of 0.92 eV, against a bar of 0.35 and 1.76 for predicting no change", "least_change_taken_as_resolved": "0.95 eV"}, "conduction offset": {"bar": "missed, with a mean error in a change of 0.70 eV, against a bar of 0.35 and 1.42 for predicting no change", "least_change_taken_as_resolved": "0.95 eV"}}}, "known_limit": "Our DFT code often warns that a k-mesh, which is shifted off Γ, lacks the crystal's symmetry. For 107 bulk crystals with that warning, the HSE06 gaps were within 0.1 eV of VASP's. Its effect on the slabs is untested.", "warnings": ["Nothing tests how far the two crystals would react in time, or whether this interface could be grown. Other faces, endings or oxygen contents can give very different values."], "substrate": {"formula": "AlP", "space_group": "F-43m", "lattice_lengths_A": [5.464, 5.464, 5.464], "face": "(110)", "cells_in_the_ending": 1, "outer_planes_before_relaxing": "AlP, AlP at 1.9 Å", "on_the_relaxed_bare_face": "each element's outermost atom lies at a depth of 0.0 Å for P and 0.6 Å for Al", "hse06_gap_eV": 2.27, "r2scan_rvv10_gap_without_spin_orbit_coupling_eV": 1.86, "spin_orbit_coupling_included": false, "bare_ionisation_energy_eV": 6.29, "bare_electron_affinity_eV": 4.02}, "film": {"formula": "CuGaS2", "space_group": "I-42d", "lattice_lengths_A": [5.306, 5.306, 10.462], "face": "(110)", "cells_in_the_ending": 1, "outer_planes_before_relaxing": "CuGaS₂, CuGaS₂ at 1.9 Å", "on_the_relaxed_bare_face": "each element's outermost atom lies at a depth of 0.0 Å for S, 0.7 Å for Cu and 0.8 Å for Ga", "note": "The lattice lengths are the unstrained crystal's, and the bare levels the strained film's.", "hse06_gap_eV": 2.18, "r2scan_rvv10_gap_without_spin_orbit_coupling_eV": 1.28, "spin_orbit_coupling_included": true, "bare_ionisation_energy_eV": 6.03, "bare_electron_affinity_eV": 3.85}, "fit": "1 cell of CuGaS₂(110) on 2 of AlP(110), with [1-11] along [1-1-2], in 42.2 Å² and 88 atoms; the film is strained by +4.4% and +3.0% in the plane and −2.7% along its normal", "values": {"valence_offset_eV": 0.28, "conduction_offset_eV": 0.2, "work_of_separation_J_per_m2": 1.83, "shortest_distance_across_A": 2.25, "interface_dipole_eV": 0.03, "alignment": "staggered (type II), with the lower conduction edge in AlP and the higher valence edge in CuGaS₂"}, "standard_errors": {}, "definitions": {"valence_offset_eV": "The film's valence edge less the substrate's.", "conduction_offset_eV": "The film's conduction edge less the substrate's.", "work_of_separation_J_per_m2": "The energy to part the interface into two relaxed slabs, with the film still strained.", "shortest_distance_across_A": "The shortest distance between an atom of the substrate and one of the film.", "interface_dipole_eV": "How far joining raises the film's levels against the substrate's, from where a common vacuum level puts them."}, "search": ["the learned potential PET-MAD, with D3's dispersion, relaxed 32 placings, and has a work of separation of 1.80 J/m² for this one", "AlP ends, before relaxing and in one cell of its face, in AlP, AlP at 1.9 Å", "CuGaS₂ ends, before relaxing and in one cell of its face, in CuGaS₂, CuGaS₂ at 1.9 Å"], "other_endings": [], "bonding": "shortest distance across 2.25 Å (Cu–P, the film's atom first); contacts within 1.17 times their covalent radii and 0.7 Å of both atoms' shortest: Cu–P 2.4 per nm² at 2.25 Å, S–Al 4.7 per nm² at 2.30–2.36 Å, Ga–P 2.4 per nm² at 2.33 Å", "structure": {"cell_A": [[3.863, 5.464, 0.0], [-3.863, 5.464, 0.0], [0.0, 0.0, 53.76]], "symbols": "Al P Al P Al P Al P Al P Al P Al P Al P Al P Al P Al P Al P Al P Al P Al P Al P Al P Al P Al P Al P S Cu Ga S S Cu Ga S S Cu Ga S S Cu Ga S S Cu Ga S S Cu Ga S S Cu Ga S S Cu Ga S S Cu Ga S S Cu Ga S S Cu Ga S S Cu Ga S", "substrate_atoms": 40, "positions_from_the_learned_potential_A": [[-1.94, 7.79, 7.64], [-0.0, 1.22, 7.04], [-0.0, 0.0, 9.06], [1.93, 4.1, 9.15], [-1.93, 8.18, 11.09], [0.0, 1.34, 11.05], [0.0, 0.0, 13.0], [1.93, 4.1, 13.0], [1.93, 2.73, 14.93], [0.0, 1.37, 14.93], [0.0, 0.0, 16.86], [1.93, 4.1, 16.86], [1.93, 2.73, 18.79], [-0.0, 1.37, 18.79], [3.86, 5.46, 20.72], [1.93, 4.1, 20.72], [1.93, 2.76, 22.67], [0.01, 1.37, 22.65], [3.79, 5.42, 24.55], [1.94, 4.02, 24.63], [1.93, 7.79, 7.64], [-0.0, 6.69, 7.04], [-0.0, 5.47, 9.06], [-1.93, 4.1, 9.15], [1.93, 8.18, 11.09], [0.0, 6.81, 11.05], [0.0, 5.46, 13.0], [-1.93, 4.1, 13.0], [1.93, 8.2, 14.93], [0.0, 6.83, 14.93], [0.0, 5.46, 16.86], [-1.93, 4.1, 16.86], [1.93, 8.2, 18.79], [0.0, 6.83, 18.79], [0.0, 5.46, 20.72], [-1.93, 4.1, 20.72], [1.94, 8.18, 22.62], [-0.01, 6.84, 22.66], [0.07, 5.39, 24.51], [-1.94, 4.11, 24.55], [1.99, 3.96, 46.45], [-0.03, 4.92, 45.97], [0.14, 10.34, 45.92], [-1.91, 3.98, 46.72], [0.03, 6.76, 44.66], [1.88, 8.23, 44.8], [-1.94, 8.0, 44.67], [-0.04, 1.31, 44.69], [-1.9, 4.0, 42.84], [0.0, 10.75, 42.91], [0.04, 5.32, 42.85], [1.94, 3.97, 42.82], [0.01, 1.25, 41.03], [-1.92, 8.01, 41.02], [1.95, 8.04, 41.02], [0.02, 6.71, 41.01], [1.95, 3.98, 39.2], [0.01, 5.28, 39.2], [0.01, 10.77, 39.19], [-1.92, 3.98, 39.19], [0.01, 6.71, 37.38], [1.94, 8.01, 37.37], [-1.92, 8.04, 37.37], [0.02, 1.25, 37.36], [-1.91, 3.98, 35.55], [0.01, 10.74, 35.55], [0.01, 5.31, 35.55], [1.94, 3.98, 35.54], [0.01, 1.25, 33.73], [-1.92, 8.01, 33.72], [1.95, 8.04, 33.72], [0.02, 6.71, 33.71], [1.95, 3.98, 31.9], [0.01, 5.28, 31.9], [0.01, 10.77, 31.9], [-1.92, 3.98, 31.89], [0.01, 6.71, 30.07], [1.95, 8.0, 30.09], [-1.92, 8.03, 30.09], [0.02, 1.25, 30.07], [-1.92, 3.98, 28.27], [0.01, 10.73, 28.25], [0.01, 5.28, 28.27], [1.94, 3.98, 28.27], [-0.01, 1.25, 26.45], [-1.99, 8.08, 26.38], [-1.84, 2.66, 26.36], [0.01, 6.76, 26.45]], "relaxed_positions_A": [[-1.94, 7.79, 7.64], [-0.0, 1.22, 7.04], [-0.0, 0.0, 9.06], [1.93, 4.1, 9.15], [-1.93, 8.18, 11.09], [0.0, 1.34, 11.05], [0.0, 0.0, 13.0], [1.93, 4.1, 13.0], [1.93, 2.73, 14.93], [0.0, 1.37, 14.93], [0.0, 0.0, 16.86], [1.93, 4.1, 16.86], [1.93, 2.73, 18.79], [0.0, 1.37, 18.79], [3.86, 5.47, 20.73], [1.93, 4.1, 20.72], [1.93, 2.77, 22.67], [0.01, 1.37, 22.66], [3.79, 5.43, 24.57], [1.94, 4.03, 24.63], [1.93, 7.79, 7.64], [-0.0, 6.69, 7.04], [-0.0, 5.47, 9.06], [-1.93, 4.1, 9.15], [1.93, 8.18, 11.09], [0.0, 6.81, 11.05], [0.0, 5.46, 13.0], [-1.93, 4.1, 13.0], [1.93, 8.2, 14.93], [0.0, 6.83, 14.93], [0.0, 5.46, 16.86], [-1.93, 4.1, 16.86], [1.93, 8.2, 18.79], [0.0, 6.83, 18.79], [0.01, 5.46, 20.73], [-1.93, 4.1, 20.72], [1.94, 8.18, 22.63], [-0.01, 6.84, 22.67], [0.07, 5.4, 24.54], [-1.94, 4.11, 24.57], [1.99, 3.95, 46.48], [-0.03, 4.92, 46.0], [0.14, 10.33, 45.95], [-1.91, 3.97, 46.75], [0.02, 6.75, 44.69], [1.88, 8.22, 44.82], [-1.94, 8.0, 44.69], [-0.04, 1.31, 44.72], [-1.9, 4.0, 42.87], [0.0, 10.74, 42.93], [0.03, 5.31, 42.88], [1.94, 3.96, 42.85], [0.0, 1.24, 41.05], [-1.92, 8.01, 41.05], [1.95, 8.03, 41.04], [0.02, 6.71, 41.04], [1.95, 3.97, 39.23], [0.01, 5.28, 39.22], [0.01, 10.76, 39.22], [-1.93, 3.98, 39.21], [0.0, 6.71, 37.4], [1.94, 8.01, 37.4], [-1.92, 8.03, 37.4], [0.02, 1.24, 37.39], [-1.91, 3.97, 35.58], [0.01, 10.74, 35.57], [0.01, 5.3, 35.57], [1.94, 3.98, 35.56], [0.0, 1.24, 33.76], [-1.92, 8.01, 33.75], [1.95, 8.03, 33.75], [0.02, 6.71, 33.74], [1.95, 3.97, 31.93], [0.01, 5.28, 31.93], [0.01, 10.76, 31.92], [-1.93, 3.98, 31.92], [0.0, 6.71, 30.09], [1.95, 8.0, 30.09], [-1.93, 8.03, 30.1], [0.02, 1.24, 30.09], [-1.92, 3.97, 28.28], [0.0, 10.74, 28.26], [0.01, 5.27, 28.29], [1.94, 3.97, 28.28], [-0.0, 1.26, 26.47], [-1.97, 8.09, 26.38], [-1.84, 2.65, 26.39], [0.01, 6.76, 26.47]], "largest_force_eV_per_A": 0.017}, "run_times": ["structure search with the learned potential PET-MAD and D3 (88 atoms): 200 s on 16 vCPUs (AMD EPYC).", "r²SCAN+rVV10 potentials and edges of a bulk crystal in our DFT code, 2 runs (2 to 8 atoms): 7 to 12 s each on 16 vCPUs (AMD EPYC).", "HSE06 band edges of a bulk crystal in our DFT code, 2 runs (2 to 8 atoms): 4 to 11 s each on 16 vCPUs (AMD EPYC).", "r²SCAN+rVV10 relaxation of a slab in our DFT code, 3 runs (40 to 88 atoms): 25 to 290 s each on 16 vCPUs (AMD EPYC, Intel Xeon).", "r²SCAN+rVV10 single point of a slab in our DFT code, 3 runs (40 to 88 atoms): 23 to 82 s each on 16 vCPUs (AMD EPYC)."]}